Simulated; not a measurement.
{"material": "I4₁md TaP(101) on C2/m As₂Te₃(100)", "family": "metals on semiconductors and insulators", "design": {"substrate": "As2Te3", "film": "TaP", "fit": 1}, "method": "One abrupt interface between two stoichiometric slabs in vacuum, at 0 K, with the film strained to the substrate. Indices are on the axes of each space group's standard setting. Each crystal was relaxed beforehand in r²SCAN+rVV10 in VASP. The learned potential PET-MAD ranked its faces and endings, and with D3 chose the arrangement, and but for magnetic metals and some other magnets set the film's thinning and inner displacements and each slab's far face, which DFT holds as they are. r²SCAN+rVV10 in our DFT code (PAW, 480 eV, dipole correction) relaxed up to 6 Å on each side of the interface, and the same atoms of each slab alone, for up to three pairs of endings. The values are those of the pair with the highest work of separation less the cost of its two cuts, which is the potential's less what the bare slabs gain in DFT. Band edges are those of the unstrained bulk crystals in HSE06, plus any spin–orbit shift from r²SCAN in VASP, lined up by the atoms' potentials in each slab's middle, and followed to the interface along any field there.", "check_against_measurements": {"summary": "The barriers were compared with published measurements on 249 pairs, whatever face was measured and with a pair's two barriers related by its measured gap, and were 0.45 eV off for electrons and 0.53 for holes (root mean square), with the largest misses on wide gaps. Their differences between two substrates under one metal beat predicting none, though for electrons only narrowly without the gaps of over 5 eV, but those between two metals on one substrate didn't: they were 0.44 eV off against 0.38, though 70% of those measured at 0.2 eV or more had the right sign. The works were compared with those of 62 pairs, mostly from liquid drops on ceramics or glass and then raised by 28% (the median by which the solid metals' calculated surface energies exceed their liquids' measured surface tensions), and were 0.76 J/m² too high on average, most of all on nitrides, SiC and diamond, and their differences were worse than predicting none (1.04 against 0.54 J/m²). The dipole is unchecked. Where two metals' barriers were calculated to differ by 0.65 eV or more, the measured difference was typically a third of that, so a ranking of metals is the calculation's, and may not hold in real contacts. The 25 electron barriers that were calculated at 0.6 eV or less, with 1.5 eV or more for holes, were 0.5 eV too low on average. About a fifth of the library was added after this comparison: most of its magnets, ordered alloys and semimetals, every crystal of over 24 atoms, and those with Pr, Nd or a noble gas. Eleven electron barriers with those metals, seven of them Cr's, were then 0.77 eV off, or 0.43 without Cr on BN, which was 2.2 eV too low. Three more were stopped unfinished.", "properties": {"electron barrier": {"bar": "missed, with an error in a change of substrate of 0.63 eV, against a bar of 0.40 and 1.31 for predicting no change", "least_change_taken_as_resolved": "0.65 eV"}, "hole barrier": {"bar": "missed, with an error in a change of substrate of 0.80 eV, against a bar of 0.40 and 1.71 for predicting no change", "least_change_taken_as_resolved": "0.8 eV"}}, "failed": {"a barrier's change between two metals on one substrate": "an error of 0.44 eV, against a bar of 0.40 and 0.38 for predicting no change", "work of separation": "an error in a change of 1.04 J/m², against a bar of 0.45 and 0.54 for predicting no change"}}, "known_limit": "Against measurements of liquid metals on crystals with a gap, this method's works of separation did worse than predicting no change. They are those of ideal, clean faces, and can be many times the measured ones, above all on diamond, SiC and nitrides. Our DFT code often warns that a k-mesh, which is shifted off Γ, lacks the crystal's symmetry. For 107 bulk crystals with that warning, the HSE06 gaps were within 0.1 eV of VASP's. Its effect on the slabs is untested.", "warnings": ["Spin–orbit coupling may close or invert As₂Te₃'s gap, which these edges don't allow for, so they may be out by a few tenths of an eV.", "Nothing tests how far the two crystals would react in time, or whether this interface could be grown. Other faces, endings or oxygen contents can give very different values."], "caution": "Some of these results are doubtful; see the notes after them.", "substrate": {"formula": "As2Te3", "space_group": "C2/m", "lattice_lengths_A": [14.653, 4.022, 10.022], "face": "(100)", "cells_in_the_ending": 1, "outer_planes_before_relaxing": "Te, AsTe at 1.3 Å, AsTe at 2.6 Å", "on_the_relaxed_bare_face": "each element's outermost atom lies at a depth of 0.0 Å for Te and 1.2 Å for As", "hse06_gap_eV": 0.67, "r2scan_rvv10_gap_without_spin_orbit_coupling_eV": 0.57, "spin_orbit_coupling_included": true, "bare_ionisation_energy_eV": 4.88, "bare_electron_affinity_eV": 4.22}, "film": {"formula": "TaP", "space_group": "I4_1md", "lattice_lengths_A": [3.318, 3.318, 11.35], "face": "(101)", "cells_in_the_ending": 1, "outer_planes_before_relaxing": "P, Ta at 0.5 Å, Ta at 1.3 Å, P at 2.4 Å", "on_the_relaxed_bare_face": "each element's outermost atom lies at a depth of 0.0 Å for P and 0.6 Å for Ta", "note": "The lattice lengths are the unstrained crystal's, and the bare levels the strained film's.", "bare_work_function_eV": 4.73}, "fit": "6 cells of TaP(101) on 3 of As₂Te₃(100), with [010] along [001], in 120.9 Å² and 216 atoms; the film is strained by +2.0% and +0.7% in the plane and −0.8% along its normal", "values": {"electron_barrier_eV": 0.66, "hole_barrier_eV": 0.01, "work_of_separation_J_per_m2": 1.92, "shortest_distance_across_A": 2.27, "interface_dipole_eV": -0.14}, "standard_errors": {"electron_barrier_eV": 0.2, "hole_barrier_eV": 0.2, "interface_dipole_eV": 0.2}, "definitions": {"electron_barrier_eV": "The substrate's conduction edge less the Fermi level.", "hole_barrier_eV": "The Fermi level less the substrate's valence edge.", "work_of_separation_J_per_m2": "The energy to part the interface into two relaxed slabs, with the film still strained.", "shortest_distance_across_A": "The shortest distance between an atom of the substrate and one of the film.", "interface_dipole_eV": "How far joining raises the film's levels against the substrate's, from where a common vacuum level puts them.", "standard_errors": "Rough allowances for tied endings, a field in a slab, charge in r²SCAN's bands or a semimetal's gap on the k-mesh. They aren't statistical, and leave out the method's own error."}, "search": ["the learned potential PET-MAD, with D3's dispersion, relaxed 32 placings of 2 pairs of endings, and has a work of separation of 2.17 J/m² for this one", "As₂Te₃ ends, before relaxing and in one cell of its face, in Te, AsTe at 1.3 Å, AsTe at 2.6 Å", "TaP ends, before relaxing and in one cell of its face, in P, Ta at 0.5 Å, Ta at 1.3 Å, P at 2.4 Å"], "other_endings": [], "bonding": "shortest distance across 2.27 Å (P–As, the film's atom first); contacts within 1.17 times their covalent radii and 0.7 Å of both atoms' shortest: P–As 2.5 per nm² at 2.27–2.34 Å, Ta–As 4.1 per nm² at 2.70–2.95 Å, Ta–Te 12.4 per nm² at 2.77–2.86 Å", "structure": {"cell_A": [[0.0, 10.022, 0.0], [-12.065, 0.0, 0.0], [0.0, 0.0, 56.0]], "symbols": "Te As Te As Te Te As Te As Te Te As Te As Te Te As Te As Te Te As Te As Te Te As Te As Te Te As Te As Te Te As Te As Te Te As Te As Te Te As Te As Te Te As Te As Te Te As Te As Te Te As Te As Te Te As Te As Te Te As Te As Te Te As Te As Te Te As Te As Te Te As Te As Te Te As Te As Te Te As Te As Te Te As Te As Te Te As Te As Te Te As Te As Te Te As Te As Te P Ta Ta P P Ta Ta P P Ta Ta P P Ta Ta P P Ta Ta P P Ta Ta P P Ta Ta P P Ta Ta P P Ta Ta P P Ta Ta P P Ta Ta P P Ta Ta P P Ta Ta P P Ta Ta P P Ta Ta P P Ta Ta P P Ta Ta P P Ta Ta P P Ta Ta P P Ta Ta P P Ta Ta P P Ta Ta P P Ta Ta P P Ta Ta P", "substrate_atoms": 120, "positions_from_the_learned_potential_A": [[-6.03, 5.13, 7.14], [-8.04, 6.5, 8.34], [-4.03, 1.83, 8.55], [-6.04, 3.48, 9.68], [-6.04, 8.78, 9.98], [-4.02, 5.36, 10.7], [-8.05, 0.61, 11.01], [-6.04, 2.27, 12.13], [-6.03, 7.55, 12.31], [-8.04, 8.96, 13.51], [-4.02, 4.61, 14.51], [-6.03, 6.02, 15.71], [-6.03, 1.3, 15.89], [-4.02, 2.95, 17.0], [-4.02, 8.18, 17.27], [-6.03, 4.8, 18.05], [-6.03, 0.01, 18.32], [-4.02, 1.66, 19.43], [-4.02, 6.96, 19.61], [-6.03, 8.37, 20.82], [-6.03, 4.02, 21.81], [-8.04, 5.43, 23.02], [-4.02, 0.71, 23.19], [-6.03, 2.36, 24.3], [-6.03, 7.59, 24.57], [-4.02, 4.21, 25.36], [-8.04, 9.44, 25.63], [-6.03, 1.07, 26.74], [-6.03, 6.37, 26.91], [-8.04, 7.78, 28.12], [-4.02, 3.43, 29.11], [-6.02, 4.77, 30.2], [-6.13, 0.0, 30.32], [-4.32, 1.52, 31.66], [-3.89, 6.57, 32.19], [-6.12, 3.54, 32.54], [-5.57, 9.56, 32.83], [-4.72, 3.09, 35.92], [-1.2, 5.32, 35.22], [-4.78, 6.53, 35.9], [-2.01, 5.13, 7.14], [-4.02, 6.5, 8.34], [-0.01, 1.83, 8.55], [-2.02, 3.48, 9.68], [-2.02, 8.78, 9.98], [-0.0, 5.36, 10.7], [-4.03, 0.61, 11.01], [-2.02, 2.27, 12.13], [-2.01, 7.55, 12.31], [-4.02, 8.96, 13.51], [-0.0, 4.61, 14.51], [-2.01, 6.02, 15.71], [-2.01, 1.3, 15.89], [-0.0, 2.95, 17.0], [-0.0, 8.18, 17.27], [-2.01, 4.8, 18.05], [-2.01, 0.01, 18.32], [-0.0, 1.66, 19.43], [-0.0, 6.96, 19.61], [-2.01, 8.37, 20.82], [-2.01, 4.02, 21.81], [-4.02, 5.43, 23.02], [-0.0, 0.71, 23.19], [-2.01, 2.36, 24.3], [-2.01, 7.59, 24.57], [-0.0, 4.21, 25.36], [-4.02, 9.44, 25.63], [-2.01, 1.07, 26.74], [-2.01, 6.37, 26.91], [-4.02, 7.78, 28.12], [-0.0, 3.43, 29.11], [-2.31, 4.93, 30.66], [-2.11, 9.91, 30.38], [-0.13, 1.84, 31.25], [-12.02, 6.76, 32.18], [-2.04, 3.27, 32.67], [-2.0, 8.39, 32.56], [-10.98, 1.49, 35.8], [-11.01, 4.78, 35.87], [-4.7, 9.85, 35.95], [-10.06, 5.13, 7.14], [-0.0, 6.5, 8.34], [-8.05, 1.83, 8.55], [-10.06, 3.48, 9.68], [-10.06, 8.78, 9.98], [-8.05, 5.36, 10.7], [-0.01, 0.61, 11.01], [-10.06, 2.27, 12.13], [-10.05, 7.55, 12.31], [-12.06, 8.96, 13.51], [-8.04, 4.61, 14.51], [-10.05, 6.02, 15.71], [-10.05, 1.3, 15.89], [-8.04, 2.95, 17.0], [-8.04, 8.18, 17.27], [-10.05, 4.8, 18.05], [-10.05, 0.01, 18.32], [-8.04, 1.66, 19.43], [-8.04, 6.96, 19.61], [-10.05, 8.37, 20.82], [-10.05, 4.02, 21.81], [-12.06, 5.43, 23.02], [-8.04, 0.71, 23.19], [-10.05, 2.36, 24.3], [-10.05, 7.59, 24.57], [-8.04, 4.21, 25.36], [-12.06, 9.44, 25.63], [-10.05, 1.07, 26.74], [-10.05, 6.37, 26.91], [-12.06, 7.78, 28.12], [-8.04, 3.43, 29.11], [-9.85, 4.97, 30.51], [-10.03, 9.97, 30.25], [-8.22, 1.68, 31.53], [-8.17, 6.71, 32.18], [-10.13, 3.39, 32.58], [-9.99, 8.57, 32.53], [-7.79, 0.53, 33.95], [-8.06, 4.83, 35.52], [-10.77, 8.11, 35.88], [-2.41, 1.5, 48.86], [-6.39, 3.16, 47.64], [-2.94, 3.16, 47.03], [-4.85, 1.49, 46.58], [-1.62, 1.49, 45.62], [-5.3, 3.16, 44.66], [-2.07, 3.16, 43.82], [-3.91, 1.49, 43.35], [-0.65, 1.49, 42.54], [-4.35, 3.16, 41.5], [-1.09, 3.16, 40.68], [-2.95, 1.48, 40.22], [-5.74, 3.15, 39.42], [-3.43, 3.12, 38.4], [-6.25, 1.48, 37.61], [-1.95, 1.48, 37.39], [-8.44, 3.17, 48.86], [-0.36, 4.83, 47.64], [-8.98, 4.83, 47.03], [-10.88, 3.16, 46.58], [-7.65, 3.16, 45.62], [-11.33, 4.83, 44.66], [-8.1, 4.83, 43.82], [-9.94, 3.16, 43.35], [-6.69, 3.16, 42.54], [-10.38, 4.83, 41.5], [-7.14, 4.83, 40.68], [-9.01, 3.16, 40.15], [-11.76, 4.84, 39.4], [-9.49, 4.83, 38.3], [-0.23, 3.2, 37.58], [-8.04, 3.16, 37.13], [-2.41, 8.18, 48.86], [-6.39, 9.84, 47.64], [-2.94, 9.85, 47.03], [-4.85, 8.17, 46.58], [-1.62, 8.17, 45.62], [-5.3, 9.84, 44.66], [-2.07, 9.84, 43.82], [-3.91, 8.17, 43.35], [-0.65, 8.17, 42.54], [-4.36, 9.84, 41.51], [-1.08, 9.85, 40.69], [-2.93, 8.18, 40.24], [-5.73, 9.84, 39.4], [-3.37, 9.82, 38.41], [-6.27, 8.19, 37.59], [-2.04, 8.2, 37.02], [-8.44, 9.85, 48.86], [-0.36, 1.49, 47.64], [-8.98, 1.49, 47.03], [-10.88, 9.84, 46.58], [-7.65, 9.85, 45.62], [-11.33, 1.49, 44.66], [-8.1, 1.49, 43.82], [-9.94, 9.84, 43.35], [-6.69, 9.84, 42.54], [-10.39, 1.49, 41.49], [-7.14, 1.49, 40.69], [-9.0, 9.85, 40.16], [-11.76, 1.49, 39.38], [-9.48, 1.47, 38.27], [-0.23, 9.79, 37.58], [-8.04, 9.84, 37.04], [-2.41, 4.84, 48.86], [-6.39, 6.5, 47.64], [-2.94, 6.5, 47.03], [-4.85, 4.83, 46.58], [-1.62, 4.83, 45.62], [-5.3, 6.5, 44.66], [-2.07, 6.5, 43.82], [-3.91, 4.83, 43.35], [-0.65, 4.83, 42.54], [-4.35, 6.5, 41.5], [-1.09, 6.5, 40.7], [-2.96, 4.84, 40.2], [-5.73, 6.52, 39.41], [-3.41, 6.57, 38.39], [-6.2, 4.82, 37.62], [-2.11, 4.83, 37.26], [-8.44, 6.51, 48.86], [-0.36, 8.17, 47.64], [-8.98, 8.17, 47.03], [-10.88, 6.5, 46.58], [-7.65, 6.5, 45.62], [-11.33, 8.17, 44.66], [-8.1, 8.17, 43.82], [-9.94, 6.5, 43.35], [-6.69, 6.5, 42.54], [-10.38, 8.17, 41.49], [-7.14, 8.17, 40.69], [-9.0, 6.49, 40.17], [-11.76, 8.17, 39.4], [-9.45, 8.18, 38.32], [-0.23, 6.5, 37.59], [-8.03, 6.49, 37.16]], "relaxed_positions_A": [[-6.03, 5.13, 7.14], [-8.04, 6.5, 8.34], [-4.03, 1.83, 8.55], [-6.04, 3.48, 9.68], [-6.04, 8.78, 9.98], [-4.02, 5.36, 10.7], [-8.05, 0.61, 11.01], [-6.04, 2.27, 12.13], [-6.03, 7.55, 12.31], [-8.04, 8.96, 13.51], [-4.02, 4.61, 14.51], [-6.03, 6.02, 15.71], [-6.03, 1.3, 15.89], [-4.02, 2.95, 17.0], [-4.02, 8.18, 17.27], [-6.03, 4.8, 18.05], [-6.03, 0.01, 18.32], [-4.02, 1.66, 19.43], [-4.02, 6.96, 19.61], [-6.03, 8.37, 20.82], [-6.03, 4.02, 21.81], [-8.04, 5.43, 23.02], [-4.02, 0.71, 23.19], [-6.03, 2.36, 24.3], [-6.03, 7.59, 24.57], [-4.02, 4.21, 25.36], [-8.04, 9.44, 25.63], [-6.03, 1.07, 26.74], [-6.03, 6.37, 26.91], [-8.04, 7.78, 28.12], [-4.02, 3.43, 29.11], [-6.03, 4.77, 30.19], [-6.16, 0.01, 30.29], [-4.38, 1.49, 31.68], [-3.84, 6.63, 32.11], [-6.09, 3.53, 32.53], [-5.62, 9.52, 32.79], [-4.74, 3.18, 35.97], [-1.24, 5.29, 35.2], [-4.77, 6.56, 35.96], [-2.01, 5.13, 7.14], [-4.02, 6.5, 8.34], [-0.01, 1.83, 8.55], [-2.02, 3.48, 9.68], [-2.02, 8.78, 9.98], [-0.0, 5.36, 10.7], [-4.03, 0.61, 11.01], [-2.02, 2.27, 12.13], [-2.01, 7.55, 12.31], [-4.02, 8.96, 13.51], [0.0, 4.61, 14.51], [-2.01, 6.02, 15.71], [-2.01, 1.3, 15.89], [0.0, 2.95, 17.0], [0.0, 8.18, 17.27], [-2.01, 4.8, 18.05], [-2.01, 0.01, 18.32], [0.0, 1.66, 19.43], [0.0, 6.96, 19.61], [-2.01, 8.37, 20.82], [-2.01, 4.02, 21.81], [-4.02, 5.43, 23.02], [0.0, 0.71, 23.19], [-2.01, 2.36, 24.3], [-2.01, 7.59, 24.57], [0.0, 4.21, 25.36], [-4.02, 9.44, 25.63], [-2.01, 1.07, 26.74], [-2.01, 6.37, 26.91], [-4.02, 7.78, 28.12], [0.0, 3.43, 29.11], [-2.29, 4.83, 30.69], [-2.1, 9.93, 30.24], [-0.11, 1.81, 31.19], [-12.07, 6.78, 32.15], [-2.06, 3.23, 32.74], [-2.0, 8.46, 32.45], [-10.82, 1.58, 35.9], [-11.05, 4.82, 35.9], [-4.73, 9.88, 36.01], [-10.06, 5.13, 7.14], [-0.0, 6.5, 8.34], [-8.05, 1.83, 8.55], [-10.06, 3.48, 9.68], [-10.06, 8.78, 9.98], [-8.05, 5.36, 10.7], [-0.01, 0.61, 11.01], [-10.06, 2.27, 12.13], [-10.05, 7.55, 12.31], [-12.06, 8.96, 13.51], [-8.04, 4.61, 14.51], [-10.05, 6.02, 15.71], [-10.05, 1.3, 15.89], [-8.04, 2.95, 17.0], [-8.04, 8.18, 17.27], [-10.05, 4.8, 18.05], [-10.05, 0.01, 18.32], [-8.04, 1.66, 19.43], [-8.04, 6.96, 19.61], [-10.05, 8.37, 20.82], [-10.05, 4.02, 21.81], [-12.06, 5.43, 23.02], [-8.04, 0.71, 23.19], [-10.05, 2.36, 24.3], [-10.05, 7.59, 24.57], [-8.04, 4.21, 25.36], [-12.06, 9.44, 25.63], [-10.05, 1.07, 26.74], [-10.05, 6.37, 26.91], [-12.06, 7.78, 28.12], [-8.04, 3.43, 29.11], [-9.86, 4.95, 30.45], [-10.05, 9.98, 30.26], [-8.23, 1.7, 31.52], [-8.24, 6.72, 32.19], [-10.1, 3.41, 32.57], [-10.07, 8.53, 32.52], [-7.83, 0.52, 33.94], [-7.91, 4.88, 35.51], [-10.79, 8.17, 35.95], [-2.41, 1.53, 48.96], [-6.4, 3.19, 47.74], [-2.95, 3.2, 47.12], [-4.86, 1.52, 46.68], [-1.63, 1.53, 45.72], [-5.3, 3.19, 44.75], [-2.07, 3.2, 43.91], [-3.92, 1.52, 43.44], [-0.66, 1.52, 42.63], [-4.37, 3.19, 41.58], [-1.11, 3.2, 40.77], [-2.95, 1.52, 40.3], [-5.75, 3.19, 39.48], [-3.45, 3.14, 38.45], [-6.27, 1.52, 37.66], [-2.04, 1.53, 37.1], [-8.45, 3.2, 48.96], [-0.36, 4.86, 47.74], [-8.98, 4.87, 47.12], [-10.89, 3.19, 46.68], [-7.66, 3.2, 45.72], [-11.34, 4.86, 44.75], [-8.11, 4.87, 43.91], [-9.95, 3.19, 43.44], [-6.69, 3.19, 42.63], [-10.41, 4.86, 41.57], [-7.16, 4.86, 40.78], [-9.01, 3.2, 40.25], [-11.79, 4.87, 39.46], [-9.51, 4.87, 38.41], [-0.27, 3.2, 37.65], [-8.07, 3.24, 37.17], [-2.41, 8.21, 48.96], [-6.4, 9.88, 47.74], [-2.95, 9.88, 47.12], [-4.86, 8.21, 46.68], [-1.63, 8.21, 45.72], [-5.3, 9.88, 44.75], [-2.07, 9.88, 43.91], [-3.92, 8.21, 43.44], [-0.66, 8.2, 42.63], [-4.37, 9.88, 41.59], [-1.1, 9.88, 40.77], [-2.96, 8.21, 40.3], [-5.73, 9.88, 39.47], [-3.4, 9.88, 38.44], [-6.26, 8.22, 37.66], [-2.05, 8.21, 37.14], [-8.45, 9.88, 48.96], [-0.36, 1.52, 47.74], [-8.98, 1.53, 47.12], [-10.89, 9.88, 46.68], [-7.66, 9.88, 45.72], [-11.34, 1.52, 44.75], [-8.11, 1.53, 43.91], [-9.95, 9.88, 43.44], [-6.69, 9.88, 42.63], [-10.4, 1.53, 41.57], [-7.16, 1.53, 40.77], [-9.01, 9.88, 40.26], [-11.77, 1.53, 39.45], [-9.48, 1.52, 38.38], [-0.25, 9.89, 37.64], [-8.06, 9.87, 37.17], [-2.41, 4.87, 48.96], [-6.4, 6.53, 47.74], [-2.95, 6.54, 47.12], [-4.86, 4.86, 46.68], [-1.63, 4.87, 45.72], [-5.3, 6.53, 44.75], [-2.07, 6.54, 43.91], [-3.92, 4.86, 43.44], [-0.66, 4.86, 42.63], [-4.37, 6.54, 41.58], [-1.11, 6.54, 40.78], [-2.97, 4.87, 40.26], [-5.75, 6.54, 39.49], [-3.46, 6.58, 38.45], [-6.2, 4.87, 37.67], [-2.08, 4.88, 37.28], [-8.45, 6.54, 48.96], [-0.36, 8.2, 47.74], [-8.98, 8.21, 47.12], [-10.89, 6.54, 46.68], [-7.66, 6.54, 45.72], [-11.34, 8.21, 44.75], [-8.11, 8.21, 43.91], [-9.95, 6.54, 43.44], [-6.69, 6.53, 42.63], [-10.4, 8.21, 41.57], [-7.16, 8.2, 40.77], [-9.01, 6.53, 40.26], [-11.78, 8.21, 39.46], [-9.48, 8.21, 38.4], [-0.26, 6.56, 37.64], [-8.07, 6.5, 37.17]], "largest_force_eV_per_A": 0.079}, "notes_on_the_results": {"warnings": ["The Fermi level has reached r²SCAN's own valence band, whose carriers hold it back, so the barriers are less sure. The edges are read just behind the relaxed atoms.", "TaP has few states at its Fermi level, which its faces, strain or doping can therefore move, and it's calculated without spin–orbit coupling.", "The joined cell has rearranged, moving an atom of Te in As₂Te₃ by 3.9 Å, and another search could end elsewhere.", "The crystals have begun to react or mix, and the values include that. These atoms have lost at least half of their shortest bonds to their own crystal, and are bonded to the other: 4 Te of As₂Te₃ (from As to Ta) and 2 As of As₂Te₃ (from Te to P)."]}, "run_times": ["structure search with the learned potential PET-MAD and D3 (216 atoms): 456 s on 16 vCPUs (AMD EPYC).", "r²SCAN+rVV10 potentials and edges of a bulk crystal in our DFT code (10 atoms): 6 s on 16 vCPUs (AMD EPYC).", "HSE06 band edges of a bulk crystal in our DFT code (10 atoms): 19 s on 16 vCPUs (AMD EPYC).", "r²SCAN+rVV10 relaxation of a slab in our DFT code, 4 runs (96 to 216 atoms): 101 to 4,042 s each on 16 vCPUs (AMD EPYC, Intel Xeon).", "r²SCAN+rVV10 single point of a slab in our DFT code (216 atoms): 1,020 s on 60 vCPUs (Intel Xeon).", "r²SCAN+rVV10 single point of a slab in our DFT code, 2 runs (96 to 120 atoms): 103 to 355 s each on 16 vCPUs (AMD EPYC, Intel Xeon)."]}